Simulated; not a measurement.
{"series": "Reactions with CH3CH(CH3)OH in the gas: protolysis, by its H–CH3CH(CH3)O, at a precursor's I", "what_changes": "the precursor, which may be a fragment of one or the product of its earlier exchanges, and may never have been made", "about": "These values are gathered from the members' own records, and the series may have further members that aren't given here. A pair of members is compared in the methods that have both. The methods disagree on it if two put it in opposite orders, each by more than any stated margin, and it's otherwise too close to tell if one is within that margin. Signs are counted likewise. A percentage is null where the mean size is within the margin. Agreement between methods doesn't show that they're right.", "quantities": [{"quantity": "the reaction's enthalpy at 298 K, in kJ/mol", "methods_and_checks": ["Single points in def2-TZVPD in PySCF, on ωB97X-D3(BJ) structures (or in a few cases ωB97X-V's) that the learned potential OrbMol-v2 proposed, with harmonic thermal terms. Each is one reaction of free molecules in the gas, which was listed by rule, and the pair may react faster in another way. Against measurements on small molecules, ωB97M-V missed three of our five marks. Its reaction enthalpies are off by 7 kJ/mol on average (8%) in 27 cases with no transition metal, which passed, and by 20 (24%) in 14 with one, which missed. Its 16 rates of abstraction are off threefold on average, which passed. Its 12 other rates are off twentyfold, and their changes between like cases by 106%, which missed. The worst are its only two of transition metals: Ti(NMe2)4 with NH3 is ten million times too slow, for no known reason, and Fe(CO)4 with H2, which changes spin, 20,000 times too fast. Its 20 activation energies are off by 7 kJ/mol (42%), which missed. In that order CCSD(T), which lacks that Ti case, is off by 6%, 16%, elevenfold, eightfold and 21%. Four more cases have no calculated rate. Nearly all the rates are of silanes and germanes, and none is of Mo, W, Ru, Rh or Ir, nor of an exchange between centres, a silylation, an addition to an oxo or a transfer of O."], "members": [{"member": "CuI + CH3CH(CH3)OH → Cu(CH3CH(CH3)O) + HI", "note": "Its own record has doubts.", "ωB97M-V": 162.9, "PW6B95-D3(BJ)": 164.2, "PBE0-D3(BJ)": 166.0, "r²SCAN-D4": 145.0}, {"member": "HfI4 + CH3CH(CH3)OH → Hf(CH3CH(CH3)O)I3 + HI", "ωB97M-V": -37.5, "PW6B95-D3(BJ)": -25.1, "PBE0-D3(BJ)": -23.9, "r²SCAN-D4": -31.8}, {"member": "MoI4 + CH3CH(CH3)OH → Mo(CH3CH(CH3)O)I3 + HI (MoI4 as a triplet) (Mo(CH3CH(CH3)O)I3 as a triplet)", "ωB97M-V": 2.1, "PW6B95-D3(BJ)": 19.3, "PBE0-D3(BJ)": 19.1, "r²SCAN-D4": 13.5}, {"member": "MoO2I2 + CH3CH(CH3)OH → MoO2(CH3CH(CH3)O)I + HI", "ωB97M-V": -8.0, "PW6B95-D3(BJ)": 1.7, "PBE0-D3(BJ)": 2.5, "r²SCAN-D4": -5.5}, {"member": "NbI5 + CH3CH(CH3)OH → Nb(CH3CH(CH3)O)I4 + HI", "ωB97M-V": -68.4, "PW6B95-D3(BJ)": -43.7, "PBE0-D3(BJ)": -46.5, "r²SCAN-D4": -57.6}, {"member": "SiH2I2 + CH3CH(CH3)OH → SiH2IOCH(CH3)2 + HI", "ωB97M-V": -32.5, "PW6B95-D3(BJ)": -26.3, "PBE0-D3(BJ)": -19.8, "r²SCAN-D4": -29.2}, {"member": "TaI5 + CH3CH(CH3)OH → Ta(CH3CH(CH3)O)I4 + HI", "note": "Its own record has doubts.", "ωB97M-V": -74.2, "PW6B95-D3(BJ)": -52.7, "PBE0-D3(BJ)": -53.7, "r²SCAN-D4": -65.1}, {"member": "TiI4 + CH3CH(CH3)OH → Ti(CH3CH(CH3)O)I3 + HI", "note": "Its own record has doubts.", "ωB97M-V": -46.3, "PBE0-D3(BJ)": -30.8, "r²SCAN-D4": -35.1}], "agreement": {"margin": 4.0, "all methods": {"on_each_member's_sign": {"agree": 6, "disagree": 0, "too_close_to_tell": 2}, "on_each_pair's_order": {"agree": 26, "disagree": 0, "too_close_to_tell": 2}}, "PBE0-D3(BJ) against ωB97M-V": {"on_each_member's_sign": {"agree": 6, "disagree": 0, "too_close_to_tell": 2}, "on_each_pair's_order": {"agree": 28, "disagree": 0}, "mean_difference": 14.3, "mean_absolute_difference_as_percent_of_the_mean_size": 26.6, "mean_absolute_difference_in_changes_between_members_as_percent_of_their_mean_size": 9.2}, "r²SCAN-D4 against ωB97M-V": {"on_each_member's_sign": {"agree": 7, "disagree": 0, "too_close_to_tell": 1}, "on_each_pair's_order": {"agree": 26, "disagree": 0, "too_close_to_tell": 2}, "mean_difference": 4.51, "mean_absolute_difference_as_percent_of_the_mean_size": 16.6, "mean_absolute_difference_in_changes_between_members_as_percent_of_their_mean_size": 12.9}, "PW6B95-D3(BJ) against ωB97M-V": {"on_each_member's_sign": {"agree": 5, "disagree": 0, "too_close_to_tell": 2}, "on_each_pair's_order": {"agree": 20, "disagree": 0, "too_close_to_tell": 1}, "mean_difference": 13.3, "mean_absolute_difference_as_percent_of_the_mean_size": 24.1, "mean_absolute_difference_in_changes_between_members_as_percent_of_their_mean_size": 12.3}}}, {"quantity": "the enthalpy of the fastest path's highest saddle over the free reactants at 298 K, in kJ/mol", "methods_and_checks": ["Single points in def2-TZVPD in PySCF, on ωB97X-D3(BJ) structures (or in a few cases ωB97X-V's) that the learned potential OrbMol-v2 proposed, with harmonic thermal terms. Each is one reaction of free molecules in the gas, which was listed by rule, and the pair may react faster in another way. Against measurements on small molecules, ωB97M-V missed three of our five marks. Its reaction enthalpies are off by 7 kJ/mol on average (8%) in 27 cases with no transition metal, which passed, and by 20 (24%) in 14 with one, which missed. Its 16 rates of abstraction are off threefold on average, which passed. Its 12 other rates are off twentyfold, and their changes between like cases by 106%, which missed. The worst are its only two of transition metals: Ti(NMe2)4 with NH3 is ten million times too slow, for no known reason, and Fe(CO)4 with H2, which changes spin, 20,000 times too fast. Its 20 activation energies are off by 7 kJ/mol (42%), which missed. In that order CCSD(T), which lacks that Ti case, is off by 6%, 16%, elevenfold, eightfold and 21%. Four more cases have no calculated rate. Nearly all the rates are of silanes and germanes, and none is of Mo, W, Ru, Rh or Ir, nor of an exchange between centres, a silylation, an addition to an oxo or a transfer of O."], "members": [{"member": "HfI4 + CH3CH(CH3)OH → Hf(CH3CH(CH3)O)I3 + HI", "ωB97M-V": -8.7, "PW6B95-D3(BJ)": -3.6, "PBE0-D3(BJ)": -7.7, "r²SCAN-D4": -11.6}, {"member": "MoI4 + CH3CH(CH3)OH → Mo(CH3CH(CH3)O)I3 + HI (MoI4 as a triplet) (Mo(CH3CH(CH3)O)I3 as a triplet)", "ωB97M-V": 11.3, "PW6B95-D3(BJ)": 21.7, "PBE0-D3(BJ)": 14.5, "r²SCAN-D4": 16.2}, {"member": "MoO2I2 + CH3CH(CH3)OH → MoO2(CH3CH(CH3)O)I + HI", "ωB97M-V": 29.2, "PW6B95-D3(BJ)": 33.8, "PBE0-D3(BJ)": 26.0, "r²SCAN-D4": 18.8}, {"member": "NbI5 + CH3CH(CH3)OH → Nb(CH3CH(CH3)O)I4 + HI", "ωB97M-V": -6.6, "PW6B95-D3(BJ)": -1.5, "PBE0-D3(BJ)": -4.4, "r²SCAN-D4": -10.2}, {"member": "SiH2I2 + CH3CH(CH3)OH → SiH2IOCH(CH3)2 + HI", "ωB97M-V": 11.0, "PW6B95-D3(BJ)": 14.1, "PBE0-D3(BJ)": 9.7, "r²SCAN-D4": 8.2}, {"member": "TaI5 + CH3CH(CH3)OH → Ta(CH3CH(CH3)O)I4 + HI", "note": "Its own record has doubts.", "ωB97M-V": -18.5, "PW6B95-D3(BJ)": -12.6, "PBE0-D3(BJ)": -14.6, "r²SCAN-D4": -19.3}, {"member": "TiI4 + CH3CH(CH3)OH → Ti(CH3CH(CH3)O)I3 + HI", "note": "Its own record has doubts.", "ωB97M-V": 10.8, "PBE0-D3(BJ)": 5.9, "r²SCAN-D4": 4.3}], "agreement": {"margin": 4.0, "all methods": {"on_each_member's_sign": {"agree": 5, "disagree": 0, "too_close_to_tell": 2}, "on_each_pair's_order": {"agree": 16, "disagree": 0, "too_close_to_tell": 5}}, "PBE0-D3(BJ) against ωB97M-V": {"on_each_member's_sign": {"agree": 7, "disagree": 0}, "on_each_pair's_order": {"agree": 17, "disagree": 0, "too_close_to_tell": 4}, "mean_difference": 0.129, "mean_absolute_difference_as_percent_of_the_mean_size": 20.5, "mean_absolute_difference_in_changes_between_members_as_percent_of_their_mean_size": 21.3}, "r²SCAN-D4 against ωB97M-V": {"on_each_member's_sign": {"agree": 7, "disagree": 0}, "on_each_pair's_order": {"agree": 16, "disagree": 0, "too_close_to_tell": 5}, "mean_difference": -3.16, "mean_absolute_difference_as_percent_of_the_mean_size": 33.2, "mean_absolute_difference_in_changes_between_members_as_percent_of_their_mean_size": 28.9}, "PW6B95-D3(BJ) against ωB97M-V": {"on_each_member's_sign": {"agree": 4, "disagree": 0, "too_close_to_tell": 2}, "on_each_pair's_order": {"agree": 13, "disagree": 0, "too_close_to_tell": 2}, "mean_difference": 5.7, "mean_absolute_difference_as_percent_of_the_mean_size": 40.1, "mean_absolute_difference_in_changes_between_members_as_percent_of_their_mean_size": 12.8}}}]}